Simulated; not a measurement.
{"formula": "AcPd4Al", "space_group": "Cmmm", "property": "plasma frequency and Fermi velocity", "method": {"name": "r²SCAN", "program": "The DFT code and BoltzTraP2 26.3.1", "known_error": "In our tests on 28 metals, its plasma frequencies missed the measured ones by 13% in the median and were mostly too high, most of all in the magnets Fe and FeSn, at 1.7 and 2.6 times the measured."}, "notes": ["BoltzTraP2 interpolated the bands from 777 irreducible k-points. The sums over the Fermi surface are at 300 K, without spin–orbit coupling. The plasma frequency is Drude's, unscreened. All electrons are taken to have one mean free path λ, which isn't calculated. Correlations that make electrons heavier are left out."], "values": {"plasma_frequency_eV": 3.6, "rms_fermi_velocity_1e5_m_per_s": 6.06, "resistivity_times_mean_free_path_1e-16_ohm_m2": 24.8, "lowest_plasma_frequency_eV": 3.21, "highest_plasma_frequency_eV": 4.09, "resistivity_times_mean_free_path_along_best_axis_1e-16_ohm_m2": 19.0, "resistivity_times_mean_free_path_along_worst_axis_1e-16_ohm_m2": 29.6}, "structure": {"cell": {"a": 5.769, "b": 8.855, "c": 4.414}, "sites": [["Ac", "2a", 0, 0, 0], ["Pd", "4f", 0.25, 0.25, 0.5], ["Pd", "4i", 0, 0.343, 0], ["Al", "2c", 0.5, 0, 0.5]], "relaxed_in": "r²SCAN", "starting_structure": "a guess, made by putting other elements into another crystal's structure, and relaxing or resizing it with learned potentials"}, "ground_state": {"method": "r²SCAN", "program": "dft", "energy_above_hull_meV_per_atom": 0, "magnetic_order": "none"}, "notes_on_the_results": {"notes": ["The plasma frequency is 4.09 eV along b, 3.45 along c and 3.21 along a, with a root mean square of 3.60. On their own k-mesh, these sums have 0.25 states per eV and atom at the Fermi level.", "The resistivity times λ is 19.0 × 10⁻¹⁶ Ω m² along b, 28.9 along c and 29.6 along a, with a harmonic mean of 24.8."]}, "run_times": {"this_property": ["r²SCAN single point with band energies (6 atoms, 420 k-points, bands at 120 k-points): 31 s on 4 vCPUs (Intel Xeon).", "r²SCAN single point with band energies, 4 runs (6 atoms, 420 k-points): from 14 s (bands at 310 k-points) to 42 s (bands at 777 k-points) on 16 vCPUs (Intel Xeon), summing to 94 s.", "BoltzTraP2, band interpolation and Boltzmann transport, 3 runs (6 atoms, 5 bands): from 8 s (310 irreducible k-points) to 10 s (777 irreducible k-points) on 4 vCPUs (AMD EPYC), summing to 27 s.", "Together these used 29 vCPU-minutes."]}}